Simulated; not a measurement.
{"property": "local vibrational modes of a defect", "host": "hafnon, HfSiO₄", "formula": "HfSiO4", "defect": "P on a site of Si", "symbol": "P_Si", "charge": "-1", "space_group_of_the_host": "I4_1/amd", "series": ["Local modes of an atom on a site of Si in hafnon, HfSiO₄", "Local modes of P_Si in hafnon, HfSiO₄, by charge", "Local modes of P_Si(-1) across hosts"], "method": "Every value is calculated by DFT, and not measured, in the plane-wave PAW program VASP 6.6.1, and is in the meta-GGA r²SCAN unless it's under another method's name. The cell has 96 sites, on the lattice of r²SCAN in our DFT code, with one mean-value k-point, a cutoff of 500 eV and the PAW files Hf_sv_GW, O_GW_new, P_GW and Si. Its charge has a uniform background, and its forces no correction for that. Each run began with a rough one in PBEsol, from neutral atoms, whose mismatch in charge can set off a BRMIX warning there. The form and spin that it starts from were the lowest at this charge in HSE06, in a search of many sites, shapes and spins in our DFT code, on an earlier build, in which this charge is stable for some Fermi levels. That leaves out states whose carrier spreads into the host's bands. Such a search misses a lower form in about 4% of cases. r²SCAN relaxed that start, and moved the light atom (P#1) by ±0.02 Å along three axes. The other force constants began as the perfect supercell's in r²SCAN, with guessed springs for new bonds. Those that a local mode needs were then calculated, by further moves along it, until at least 95% of it lay along calculated moves. That analysis is by our own code. To compare methods, the screened hybrid HSE06 and the GGAs PBEsol and RPBE were each set to relax the defect in that cell, and to move one light atom there along its stiffest axis. All keep that one lattice. Each method's own would change its values. There is no dispersion term, spin–orbit coupling, temperature or zero-point expansion of the lattice.", "lab_check": "For modes of heavier atoms, r²SCAN passed a check against 45 measured lines in semiconductors, with none in an oxide. It found no mode for one. Its harmonic values of the rest were 2.0% off on average and 9% at worst, and its changes between defects in one host were 8% off, with the right sign in 269 of the 270 that were over 3%. HSE06 was about 2% off, and PBEsol and RPBE 3 to 4% too low. Over both H and heavier atoms, 45 isotope shifts were 4.6% off. Most of the measured lines were read in abstracts, reviews and tables, and no mode in a gap of the host's bands was among them.", "known_error": "In 95 defects in oxides, nitrides and other crystals with wide gaps, a cell of about twice this size changed local modes by 0.5% on average and 2.6% at most, but for one that relaxed otherwise. A 2×2×2 k-mesh changed those of about 120 defects by 0.2% on average and 3% at most. Harder PAW files at 950 eV changed 115 defects' modes by 0.5% on average and 7% at most. Moving every atom changed three defects' by at most 0.2%. A mode near a band's edge can count as local in one cell and not in another, and one can be missed if it's weakly localised, above all in a gap, or if it lies mostly on a displaced neighbour. Under 1,000 cm⁻¹ HSE06's values, which come from its forces, are now and then rough. ", "definitions": "A local mode here lies outside the perfect crystal's phonon bands (over 1% above their top, or in a gap and 2.5% clear of them), and has at least 30% of its kinetic energy on the light atoms and their neighbours. The defect's other atoms may have modes of their own, which are given apart, and only where they were calculated and lie over 2% above the bands. The point group is that of the atoms within about 3 Å of the defect, to 0.05 Å. Modes that it makes degenerate are given as one, at their mean, since the cell's shape and its k-points can split them, and can lower the point group too. Wavenumbers are harmonic unless they're called anharmonic, and are for each element's commonest isotope. Whether a mode shows in infrared absorption or Raman scattering isn't calculated. A light atom's force constants and own wavenumbers are with every other atom held, along its three principal axes, and aren't lines of a spectrum. Its quartiles are those of the wavenumbers among which its kinetic energy along that axis is shared once all atoms move. Inside the host's bands these are rough, since they rest mostly on the perfect crystal's force constants, and are no sharp lines. A small v is a vacancy.", "structure_in_r²SCAN": {"shape": "One P lies between the sites, with 3 O at 1.56 to 1.59 Å and 1 Si at 2.31 Å. A 4-fold site of Si is empty, 1.09 Å from the P.", "point_group": "Cs", "atoms_Å": {"P#1": "0.000 0.000 0.000", "O#2": "-0.001 -0.235 1.547", "O#3": "1.181 0.877 -0.601", "O#4": "-1.181 0.876 -0.601", "Si#5": "0.000 -2.100 -0.965"}, "largest_force_left_eV/Å": 0.009}, "electrons_in_r²SCAN": {"net_spin_μB": 0, "least_gap_within_one_spin_at_the_k_point_eV": 4.07, "energies_of_other_net_spins_above_it_unrelaxed_eV": {"2 μB": 4.34}}, "top_of_the_host's_phonon_bands_in_r²SCAN": "1117 cm⁻¹, from the force constants of a perfect cell of 180 sites. Those lack the long-range field of the longest longitudinal optical waves, which may lie higher, or in a gap. Without that field a gap among the optical bands can also close, and a mode in it then isn't listed.", "local_modes": "In r²SCAN none was found about P#1, whose motion is shared among the host's own modes, or only weakly localised.", "light_atoms_in_r²SCAN": [{"atom": "P#1", "neighbours_Å": {"O#2": 1.565, "O#4": 1.589, "O#3": 1.589, "Si#5": 2.312}, "principal_axes": [{"axis": "0.00 -0.45 0.89", "force_constant_eV/Å²": 60.5, "own_wavenumber_cm⁻¹": 729, "quartiles_cm⁻¹": [380, 610, 990]}, {"axis": "1.00 0.00 0.00", "force_constant_eV/Å²": 38.9, "own_wavenumber_cm⁻¹": 584, "quartiles_cm⁻¹": [270, 400, 860]}, {"axis": "0.00 0.89 0.45", "force_constant_eV/Å²": 36.4, "own_wavenumber_cm⁻¹": 565, "quartiles_cm⁻¹": [250, 440, 680]}]}], "own_wavenumber_of_P#1_along_its_stiffest_axis": {"by_method_cm⁻¹": {"r²SCAN": 729, "HSE06": 739, "PBEsol": 707, "RPBE": 711}, "methods'_range_as_%_of_their_mean": 4.5}, "bonds_by_method_Å": {"mean from P#1 to O#2, O#4 and O#3": {"r²SCAN": 1.581, "HSE06": 1.578, "PBEsol": 1.593, "RPBE": 1.594}}, "host_crystal": {"primitive_cell_Å": ["3.2906 3.2906 2.9854", "-3.2906 -3.2906 2.9854", "3.2906 -3.2906 -2.9854"], "supercell_matrices": {"96 sites": [[-2, 0, 0], [0, 0, -2], [-2, -2, -2]]}}, "run_times": ["r²SCAN relaxation, force constants and local modes, in VASP, in the small cell (96 atoms): 6,468 s on 16 vCPUs (AMD EPYC).", "HSE06 relaxation and displacements, in VASP, in the small cell (96 atoms): 3,072 s on 32 vCPUs (AMD EPYC).", "PBEsol relaxation and displacements, in VASP, in the small cell (96 atoms): 826 s on 16 vCPUs (AMD EPYC).", "RPBE relaxation and displacements, in VASP, in the small cell (96 atoms): 996 s on 16 vCPUs (AMD EPYC).", "r²SCAN single point at another spin, in VASP, in the small cell (96 atoms): 315 s on 16 vCPUs (AMD EPYC)."]}